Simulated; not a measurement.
{"formula": "Pt2PTe2", "space_group": "P6_3/mmc", "property": "electric field gradients and quadrupole couplings", "method": {"name": "r²SCAN+rVV10", "program": "dft", "known_error": "In our tests on 74 crystals, 83 quadrupole couplings of various elements lay typically 10% from the measured ones, and within 25% four times in five, though small ones can be far off."}, "notes": ["The gradients are for atoms at rest. Vzz is the tensor's principal value of largest size.", "Spin–orbit coupling is left out, which can move the gradients at and beside Pt and Te. In our tests it moved some heavy elements' by next to nothing, and Bi's in Bi₂Se₃ by over half."], "caution": "Some of these results are doubtful; see the notes after them.", "values": {"sites": {"P": {"Vzz_1e21_V_per_m2": 1.15, "asymmetry": 0.0, "Vzz_axis": "along c"}, "Pt": {"Vzz_1e21_V_per_m2": null}, "Te": {"Vzz_1e21_V_per_m2": -3.78, "asymmetry": 0.0}}}, "structure": {"cell": {"a": 3.889, "c": 16.298}, "sites": [["P", "2c", "1/3", "2/3", 0.25], ["Pt", "4e", 0, 0, 0.1674], ["Te", "4f", "1/3", "2/3", 0.5828]], "relaxed_in": "r²SCAN+rVV10", "starting_structure": "a guess, made by putting other elements into a structure that a learned potential had relaxed, and scaling its cell"}, "ground_state": {"method": "r²SCAN+rVV10", "program": "dft", "energy_above_hull_meV_per_atom": 246, "magnetic_order": "none"}, "notes_on_the_results": {"notes": ["In 10²¹ V/m², Vzz comes out as +2.17 (asymmetry 0.00) at Pt. That isn't given as a value, since it's what is left of large parts that cancel, on which our codes have disagreed.", "At P, a coarser mesh of k-points changes the gradient by 5%.", "By Löwdin's projections, P's p orbital along the axis of Vzz holds 1.17 electrons, and the two across it 1.21 each on average. These counts move charge from anions to cations, so they compare only between sites with like neighbours, and to about 0.03 electron. In our tests an imbalance of under 0.2 electron followed the gradient poorly.", "At Te, a coarser mesh of k-points may change the gradient by up to a quarter, or by 0.04 × 10²¹ V/m² where it is small."]}, "run_times": {"this_property": ["r²SCAN+rVV10 single point with electric field gradients, 2 runs (10 atoms): 8 s (2,205 k-points) and 11 s (1,024 k-points) on 16 vCPUs (AMD EPYC).", "r²SCAN+rVV10 single point (10 atoms, 507 k-points): 24 s on 4 vCPUs (AMD EPYC).", "Together these used 6.7 vCPU-minutes."]}}